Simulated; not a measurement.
{"step": "CH2CH* + O* → C2H2* + OH*", "face": "Ru(10-15)", "method": "r²SCAN+rVV10 single points in two plane-wave PAW programs, our DFT code and VASP 6.6.1 (at 600 eV, mostly on its GW or hard potentials, with real-space projectors and from a rough start in RPBE), on a saddle and the minima on its two sides, as rev-vdW-DF2 made them from a learned potential's path. They share the slab of 80 atoms, the k-mesh and the smearing. Both values are without spin, so that they can be compared. rev-vdW-DF2 found no moment at the saddle, though r²SCAN may have a lower, magnetic state. The minima needn't be the lowest states of the reactants and products, and a star marks what is adsorbed. This tests the programs, and says nothing of the functional's own error.", "bonded": {"before": "C to 3 Ru; C to 2 Ru; O to 3 Ru", "top": "C to 3 Ru; C to 2 Ru; O to 3 Ru", "after": "C to 3 Ru; C to 2 Ru; O to 3 Ru"}, "top_above_the_minimum_before_it_eV": {"our DFT code": 0.736, "VASP": 0.734, "difference": "0.002 eV, 0.3% of their mean size"}, "top_above_the_minimum_after_it_eV": {"our DFT code": 0.333, "VASP": 0.329, "difference": "0.004 eV, 1.2% of their mean size"}, "run_times": ["r²SCAN+rVV10 single point on a slab in our DFT code, with a search for lower electronic states, 3 runs (86 atoms): 219 to 870 s each on 16 vCPUs (AMD EPYC, Intel Xeon)."]}